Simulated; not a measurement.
{"material": "R3m BaTiO₃(11-20) on Fd-3m Gd₂Ti₂O₇(110)", "family": "junctions of semiconductors and insulators", "design": {"substrate": "Gd2Ti2O7", "film": "BaTiO3 R3m", "fit": 1}, "method": "One abrupt interface between two stoichiometric slabs in vacuum, at 0 K, with the film strained to the substrate. Indices are on the axes of each space group's standard setting. Each crystal was relaxed beforehand in r²SCAN+rVV10 in VASP. The learned potential PET-MAD ranked its faces and endings, and with D3 chose the arrangement, and but for magnetic metals and some other magnets set the film's thinning and inner displacements and each slab's far face, which DFT holds as they are. r²SCAN+rVV10 in our DFT code (PAW, 480 eV, dipole correction) relaxed up to 6 Å on each side of the interface, and the same atoms of each slab alone, for up to three pairs of endings. The values are those of the pair with the highest work of separation less the cost of its two cuts, which is the potential's less what the bare slabs gain in DFT. Band edges are those of the unstrained bulk crystals in HSE06, plus any spin–orbit shift from r²SCAN in VASP, lined up by the atoms' potentials in each slab's middle, and followed to the interface along any field there.", "check_against_measurements": {"summary": "The valence offsets were compared with published measurements on 103 pairs, whatever face was measured, and the conduction offsets on 40, many of them derived from measured gaps. They were 0.91 and 0.93 eV off (root mean square). Half of the valence offsets were within 0.38 eV, but 19 missed by over 1 eV, and the worst by 3.9 eV. Sorted afterwards, those with a face that is said to be made neutral by a partly filled plane, or with a warning of a field, did no better than predicting no change, and those with a gap of over 6 eV were about 1.2 eV off. The work and the dipole are unchecked. About a fifth of the library was added after this comparison: most of its magnets, ordered alloys and semimetals, every crystal of over 24 atoms, and those with Pr, Nd or a noble gas.", "properties": {"valence offset": {"bar": "missed, with a mean error in a change of 0.92 eV, against a bar of 0.35 and 1.76 for predicting no change", "least_change_taken_as_resolved": "0.95 eV"}, "conduction offset": {"bar": "missed, with a mean error in a change of 0.70 eV, against a bar of 0.35 and 1.42 for predicting no change", "least_change_taken_as_resolved": "0.95 eV"}}}, "warnings": ["The 4f electrons of Gd are held in the core, as for a trivalent atom, by pslibrary's PAW files with an added f projector that was set by agreement with VASP.", "Nothing tests whether the two crystals would react, or whether this interface could be grown. Other faces, endings or oxygen contents can give very different values."], "caution": "Some of these results are doubtful; see the notes after them.", "substrate": {"formula": "Gd2Ti2O7", "space_group": "Fd-3m", "lattice_lengths_A": [10.132, 10.132, 10.132], "face": "(110)", "cells_in_the_ending": 1, "outer_planes_before_relaxing": "O₂, GdTi at 0.3 Å, O₂ at 0.7 Å, Gd₂Ti₂O₆ at 2.1 Å", "hse06_gap_eV": 4.49, "r2scan_rvv10_gap_without_spin_orbit_coupling_eV": 3.29, "spin_orbit_coupling_included": true, "bare_ionisation_energy_eV": 6.95, "bare_electron_affinity_eV": 2.46}, "film": {"formula": "BaTiO3", "space_group": "R3m", "lattice_lengths_A": [5.654, 5.654, 6.944], "face": "(11-20)", "cells_in_the_ending": 1, "outer_planes_before_relaxing": "O, BaTiO at 1.4 Å, O₂ at 2.8 Å", "note": "The lattice lengths are the unstrained crystal's, and the bare levels the strained film's.", "hse06_gap_eV": 3.67, "r2scan_rvv10_gap_without_spin_orbit_coupling_eV": 2.6, "spin_orbit_coupling_included": true, "bare_ionisation_energy_eV": 6.95, "bare_electron_affinity_eV": 3.28}, "fit": "3 cells of BaTiO₃(11-20) on 1 of Gd₂Ti₂O₇(110), with [0001] along [1-10], in 72.6 Å² and 237 atoms; the film is strained by +3.5% and +3.2% in the plane and −0.9% along its normal", "values": {"valence_offset_eV": 0.31, "conduction_offset_eV": -0.52, "work_of_separation_J_per_m2": 1.33, "shortest_distance_across_A": 1.81, "interface_dipole_eV": 0.31, "alignment": "straddling (type I), with the lower conduction edge in BaTiO₃ and the higher valence edge in BaTiO₃"}, "standard_errors": {}, "definitions": {"valence_offset_eV": "The film's valence edge less the substrate's.", "conduction_offset_eV": "The film's conduction edge less the substrate's.", "work_of_separation_J_per_m2": "The energy to part the interface into two relaxed slabs, with the film still strained.", "shortest_distance_across_A": "The shortest distance between an atom of the substrate and one of the film.", "interface_dipole_eV": "How far joining raises the film's levels against the substrate's, from where a common vacuum level puts them."}, "search": ["the learned potential PET-MAD, with D3's dispersion, relaxed 32 placings, and has a work of separation of 1.43 J/m² for this one", "Gd₂Ti₂O₇ ends, before relaxing and in one cell of its face, in O₂, GdTi at 0.3 Å, O₂ at 0.7 Å, Gd₂Ti₂O₆ at 2.1 Å", "BaTiO₃ ends, before relaxing and in one cell of its face, in O, BaTiO at 1.4 Å, O₂ at 2.8 Å", "the potential has no spin, and was given Y in place of Gd"], "other_endings": [], "bonding": "shortest distance across 1.81 Å (O–Ti, the film's atom first); contacts within 1.17 times their covalent radii and 0.7 Å of both atoms' shortest: O–Ti 1.4 per nm² at 1.81 Å, Ti–O 1.4 per nm² at 1.82 Å, O–Gd 4.1 per nm² at 2.26–2.90 Å, Ba–O 2.8 per nm² at 2.48–2.87 Å", "structure": {"cell_A": [[7.165, 0.0, 0.0], [0.0, 10.132, 0.0], [0.0, 0.0, 56.0]], "symbols": "O O Gd Ti O O Gd Gd Ti Ti O O O O O O O O O O Gd Gd Ti Ti O O O O Gd Gd Ti Ti O O O O O O O O O O Gd Gd Ti Ti O O O O Gd Gd Ti Ti O O O O O O O O O O Gd Gd Ti Ti O O O O Gd Gd Ti Ti O O O O O O O O O O Gd Gd Ti Ti O O O O Gd Gd Ti Ti O O O O O O O O O O Gd Gd Ti Ti O O O O Gd Gd Ti Ti O O O O O O O O Gd Ti O O O Ba Ti O O O Ba Ti O O O Ba Ti O O O Ba Ti O O O Ba Ti O O O Ba Ti O O O Ba Ti O O O Ba Ti O O O Ba Ti O O O Ba Ti O O O Ba Ti O O O Ba Ti O O O Ba Ti O O O Ba Ti O O O Ba Ti O O O Ba Ti O O O Ba Ti O O O Ba Ti O O O Ba Ti O O O Ba Ti O O O Ba Ti O O", "substrate_atoms": 132, "positions_from_the_learned_potential_A": [[2.02, 7.67, 7.17], [5.14, 7.67, 7.17], [7.16, 9.12, 7.5], [3.58, 8.65, 7.52], [5.0, 0.04, 7.7], [2.17, 0.04, 7.7], [5.36, 6.44, 9.15], [1.81, 6.44, 9.15], [5.28, 1.11, 9.2], [1.88, 1.1, 9.2], [7.16, 7.86, 9.18], [3.58, 5.24, 9.12], [3.58, 1.97, 9.11], [0.0, 0.84, 8.84], [3.58, 8.11, 9.24], [7.16, 4.92, 9.05], [5.14, 10.13, 10.64], [5.71, 2.63, 10.42], [1.45, 2.63, 10.43], [2.02, 10.12, 10.64], [3.58, 3.73, 10.62], [0.0, 8.75, 11.12], [3.58, 8.81, 11.09], [0.0, 3.93, 10.6], [2.13, 7.63, 11.28], [1.45, 5.11, 11.24], [5.72, 5.11, 11.24], [5.04, 7.63, 11.28], [1.73, 1.42, 12.7], [5.43, 1.41, 12.7], [1.81, 6.25, 12.71], [5.38, 6.26, 12.71], [3.58, 2.61, 12.62], [7.16, 0.07, 12.74], [7.16, 7.16, 12.73], [3.58, 5.59, 12.75], [7.16, 3.01, 12.69], [3.58, 9.74, 12.69], [1.46, 5.07, 14.15], [2.12, 7.6, 14.15], [5.04, 7.6, 14.15], [5.7, 5.07, 14.15], [0.0, 8.87, 14.48], [3.58, 3.8, 14.48], [0.0, 3.8, 14.48], [3.58, 8.87, 14.48], [5.7, 2.53, 14.81], [5.04, 0.0, 14.81], [2.12, 0.0, 14.81], [1.46, 2.53, 14.81], [5.37, 6.33, 16.27], [1.79, 6.33, 16.27], [5.37, 1.27, 16.27], [1.79, 1.27, 16.27], [0.0, 7.6, 16.27], [3.58, 5.07, 16.27], [3.58, 2.07, 16.27], [0.0, 0.47, 16.27], [3.58, 8.07, 16.27], [0.0, 4.6, 16.27], [5.04, 0.0, 17.73], [5.7, 2.53, 17.73], [1.46, 2.53, 17.73], [2.12, 0.0, 17.73], [3.58, 3.8, 18.06], [0.0, 8.87, 18.06], [3.58, 8.87, 18.06], [0.0, 3.8, 18.06], [2.12, 7.6, 18.39], [1.46, 5.07, 18.39], [5.7, 5.07, 18.39], [5.04, 7.6, 18.39], [1.79, 1.27, 19.85], [5.37, 1.27, 19.85], [1.79, 6.33, 19.85], [5.37, 6.33, 19.85], [3.58, 2.53, 19.85], [0.0, 0.0, 19.85], [0.0, 7.13, 19.85], [3.58, 5.53, 19.85], [0.0, 3.0, 19.85], [3.58, 9.66, 19.85], [1.46, 5.07, 21.31], [2.12, 7.6, 21.31], [5.04, 7.6, 21.31], [5.7, 5.07, 21.31], [0.0, 8.87, 21.64], [3.58, 3.8, 21.64], [0.0, 3.8, 21.64], [3.58, 8.87, 21.64], [5.7, 2.53, 21.97], [5.04, 0.0, 21.97], [2.12, 0.0, 21.97], [1.46, 2.53, 21.97], [5.28, 6.48, 23.4], [1.78, 6.39, 23.28], [5.4, 1.23, 23.36], [1.82, 1.22, 23.41], [7.16, 7.65, 23.47], [3.54, 5.11, 23.39], [3.58, 2.08, 23.39], [0.01, 0.48, 23.41], [3.56, 8.09, 23.44], [0.07, 4.64, 23.41], [5.05, 0.05, 24.9], [5.69, 2.56, 24.79], [1.43, 2.59, 24.78], [2.18, 0.06, 24.96], [3.49, 3.71, 25.1], [0.06, 8.85, 25.41], [3.61, 9.01, 25.44], [7.15, 3.69, 25.04], [2.15, 7.71, 25.7], [1.41, 5.03, 25.62], [5.66, 5.09, 25.35], [5.06, 7.68, 25.57], [1.92, 1.07, 27.4], [5.4, 1.31, 26.79], [1.73, 6.3, 26.85], [5.45, 6.2, 26.73], [3.65, 2.61, 26.88], [0.01, 0.1, 27.05], [7.16, 7.08, 26.95], [3.6, 5.67, 26.9], [6.97, 2.99, 26.94], [3.73, 9.79, 27.17], [1.52, 5.45, 28.6], [5.83, 5.11, 28.23], [3.73, 4.15, 28.6], [0.32, 3.96, 28.41], [4.54, 2.04, 29.46], [1.82, 2.88, 28.64], [6.48, 3.46, 48.83], [1.73, 2.54, 47.8], [5.56, 2.65, 47.6], [6.34, 0.91, 47.66], [6.4, 3.4, 46.18], [3.92, 1.67, 46.4], [6.53, 0.86, 44.87], [3.08, 0.86, 44.94], [1.63, 2.66, 44.94], [4.0, 1.71, 43.53], [6.39, 3.39, 43.5], [1.77, 2.58, 42.11], [5.46, 2.58, 42.11], [6.41, 0.97, 42.11], [6.39, 3.4, 40.73], [4.0, 1.71, 40.69], [6.55, 0.89, 39.31], [3.08, 0.89, 39.31], [1.63, 2.66, 39.31], [4.0, 1.71, 37.92], [6.39, 3.39, 37.89], [1.77, 2.58, 36.5], [5.46, 2.58, 36.5], [6.41, 0.97, 36.5], [6.39, 3.43, 35.17], [4.05, 1.71, 35.07], [6.6, 0.9, 33.78], [3.18, 0.8, 33.71], [1.65, 2.7, 33.74], [4.14, 1.64, 32.28], [6.37, 3.36, 32.45], [1.86, 2.51, 31.11], [5.56, 2.3, 30.96], [6.54, 0.76, 30.96], [6.78, 3.45, 29.98], [1.71, 0.08, 48.83], [4.12, 9.3, 47.8], [0.78, 9.4, 47.6], [1.56, 7.66, 47.66], [1.62, 0.02, 46.18], [6.31, 8.43, 46.4], [1.75, 7.62, 44.87], [5.46, 7.62, 44.94], [4.02, 9.41, 44.94], [6.39, 8.46, 43.53], [1.61, 0.02, 43.5], [4.16, 9.33, 42.11], [0.69, 9.33, 42.11], [1.63, 7.72, 42.11], [1.61, 0.02, 40.73], [6.39, 8.46, 40.69], [1.77, 7.64, 39.31], [5.46, 7.64, 39.31], [4.02, 9.41, 39.31], [6.39, 8.46, 37.92], [1.61, 0.02, 37.89], [4.16, 9.33, 36.5], [0.69, 9.33, 36.5], [1.63, 7.72, 36.5], [1.67, 0.03, 35.15], [6.44, 8.52, 35.03], [1.75, 7.61, 33.76], [5.47, 7.7, 33.61], [4.08, 9.39, 33.75], [6.38, 8.48, 32.18], [1.75, 0.02, 32.37], [4.18, 9.43, 30.14], [0.84, 9.44, 30.99], [1.56, 7.7, 30.92], [1.71, 0.07, 29.6], [4.09, 6.84, 48.83], [6.51, 5.92, 47.8], [3.17, 6.03, 47.6], [3.95, 4.29, 47.66], [4.01, 6.78, 46.18], [1.53, 5.05, 46.4], [4.14, 4.24, 44.87], [0.69, 4.24, 44.94], [6.4, 6.03, 44.94], [1.61, 5.08, 43.53], [4.0, 6.77, 43.5], [6.55, 5.96, 42.11], [3.08, 5.95, 42.11], [4.02, 4.35, 42.11], [4.0, 6.77, 40.73], [1.61, 5.08, 40.69], [4.16, 4.27, 39.31], [0.69, 4.26, 39.31], [6.41, 6.03, 39.31], [1.61, 5.08, 37.92], [4.0, 6.77, 37.89], [6.55, 5.96, 36.5], [3.08, 5.95, 36.5], [4.02, 4.35, 36.5], [3.99, 6.8, 35.15], [1.59, 5.14, 35.07], [4.15, 4.3, 33.67], [0.63, 4.25, 33.66], [6.34, 6.08, 33.66], [1.48, 5.13, 32.27], [3.99, 6.89, 32.34], [6.45, 6.0, 30.84], [3.01, 6.27, 30.93], [3.72, 4.51, 30.8], [3.97, 6.92, 29.61]], "relaxed_positions_A": [[2.02, 7.67, 7.17], [5.14, 7.67, 7.17], [7.16, 9.12, 7.5], [3.58, 8.65, 7.52], [5.0, 0.04, 7.7], [2.17, 0.04, 7.7], [5.36, 6.44, 9.15], [1.81, 6.44, 9.15], [5.28, 1.11, 9.2], [1.88, 1.1, 9.2], [7.16, 7.86, 9.18], [3.58, 5.24, 9.12], [3.58, 1.97, 9.11], [0.0, 0.84, 8.84], [3.58, 8.11, 9.24], [7.16, 4.92, 9.05], [5.14, 10.13, 10.64], [5.71, 2.63, 10.42], [1.45, 2.63, 10.43], [2.02, 10.12, 10.64], [3.58, 3.73, 10.62], [0.0, 8.75, 11.12], [3.58, 8.81, 11.09], [0.0, 3.93, 10.6], [2.13, 7.63, 11.28], [1.45, 5.11, 11.24], [5.72, 5.11, 11.24], [5.04, 7.63, 11.28], [1.73, 1.42, 12.7], [5.43, 1.41, 12.7], [1.81, 6.25, 12.71], [5.38, 6.26, 12.71], [3.58, 2.61, 12.62], [7.16, 0.07, 12.74], [7.16, 7.16, 12.73], [3.58, 5.59, 12.75], [7.16, 3.01, 12.69], [3.58, 9.74, 12.69], [1.46, 5.07, 14.15], [2.12, 7.6, 14.15], [5.04, 7.6, 14.15], [5.7, 5.07, 14.15], [0.0, 8.87, 14.48], [3.58, 3.8, 14.48], [0.0, 3.8, 14.48], [3.58, 8.87, 14.48], [5.7, 2.53, 14.81], [5.04, 0.0, 14.81], [2.12, 0.0, 14.81], [1.46, 2.53, 14.81], [5.37, 6.33, 16.27], [1.79, 6.33, 16.27], [5.37, 1.27, 16.27], [1.79, 1.27, 16.27], [0.0, 7.6, 16.27], [3.58, 5.07, 16.27], [3.58, 2.07, 16.27], [0.0, 0.47, 16.27], [3.58, 8.07, 16.27], [0.0, 4.6, 16.27], [5.04, 0.0, 17.73], [5.7, 2.53, 17.73], [1.46, 2.53, 17.73], [2.12, 0.0, 17.73], [3.58, 3.8, 18.06], [0.0, 8.87, 18.06], [3.58, 8.87, 18.06], [0.0, 3.8, 18.06], [2.12, 7.6, 18.39], [1.46, 5.07, 18.39], [5.7, 5.07, 18.39], [5.04, 7.6, 18.39], [1.79, 1.27, 19.85], [5.37, 1.27, 19.85], [1.79, 6.33, 19.85], [5.37, 6.33, 19.85], [3.58, 2.53, 19.85], [0.0, 0.0, 19.85], [0.0, 7.13, 19.85], [3.58, 5.53, 19.85], [0.0, 3.0, 19.85], [3.58, 9.66, 19.85], [1.46, 5.07, 21.31], [2.12, 7.6, 21.31], [5.04, 7.6, 21.31], [5.7, 5.07, 21.31], [0.0, 8.87, 21.64], [3.58, 3.8, 21.64], [0.0, 3.8, 21.64], [3.58, 8.87, 21.64], [5.7, 2.53, 21.97], [5.04, 0.0, 21.97], [2.12, 0.0, 21.97], [1.46, 2.53, 21.97], [5.32, 6.45, 23.42], [1.82, 6.42, 23.35], [5.38, 1.23, 23.38], [1.8, 1.21, 23.44], [7.17, 7.66, 23.49], [3.56, 5.09, 23.42], [3.58, 2.05, 23.41], [0.0, 0.49, 23.42], [3.57, 8.09, 23.42], [0.02, 4.62, 23.42], [5.06, 0.05, 24.92], [5.68, 2.55, 24.83], [1.41, 2.59, 24.77], [2.19, 0.03, 24.92], [3.47, 3.68, 25.15], [0.07, 8.89, 25.41], [3.63, 9.0, 25.45], [7.14, 3.7, 25.08], [2.16, 7.68, 25.65], [1.43, 5.04, 25.6], [5.67, 5.08, 25.42], [5.06, 7.67, 25.58], [1.96, 1.0, 27.63], [5.4, 1.29, 26.85], [1.74, 6.3, 26.85], [5.45, 6.22, 26.78], [3.63, 2.61, 26.99], [0.05, 0.1, 27.11], [7.18, 7.08, 26.94], [3.59, 5.69, 26.94], [6.97, 3.04, 26.98], [3.73, 9.74, 27.17], [1.5, 5.44, 28.6], [5.83, 5.16, 28.29], [3.7, 4.19, 28.7], [0.29, 3.97, 28.47], [4.48, 1.99, 29.6], [1.77, 2.89, 28.78], [6.49, 3.48, 48.95], [1.74, 2.56, 47.92], [5.57, 2.66, 47.73], [6.35, 0.93, 47.78], [6.41, 3.41, 46.3], [3.93, 1.69, 46.52], [6.54, 0.88, 44.99], [3.09, 0.88, 45.06], [1.64, 2.67, 45.06], [4.01, 1.72, 43.65], [6.4, 3.41, 43.62], [1.78, 2.59, 42.23], [5.47, 2.59, 42.23], [6.42, 0.98, 42.23], [6.4, 3.41, 40.85], [4.01, 1.72, 40.82], [6.56, 0.9, 39.43], [3.09, 0.9, 39.43], [1.64, 2.67, 39.43], [4.01, 1.72, 38.05], [6.4, 3.41, 38.01], [1.78, 2.59, 36.63], [5.47, 2.59, 36.63], [6.42, 0.98, 36.63], [6.4, 3.44, 35.29], [4.06, 1.72, 35.19], [6.57, 0.91, 33.89], [3.15, 0.83, 33.85], [1.65, 2.69, 33.87], [4.1, 1.65, 32.41], [6.38, 3.38, 32.56], [1.8, 2.51, 31.23], [5.52, 2.31, 31.06], [6.51, 0.78, 31.1], [6.7, 3.46, 30.05], [1.72, 0.1, 48.95], [4.13, 9.31, 47.92], [0.79, 9.42, 47.73], [1.57, 7.68, 47.78], [1.63, 0.04, 46.3], [6.32, 8.44, 46.52], [1.76, 7.63, 44.99], [5.47, 7.63, 45.06], [4.03, 9.43, 45.06], [6.4, 8.48, 43.65], [1.62, 0.03, 43.62], [4.17, 9.35, 42.23], [0.7, 9.35, 42.23], [1.64, 7.74, 42.23], [1.62, 0.03, 40.85], [6.4, 8.48, 40.82], [1.78, 7.66, 39.43], [5.47, 7.66, 39.43], [4.03, 9.43, 39.43], [6.4, 8.48, 38.05], [1.62, 0.03, 38.01], [4.17, 9.35, 36.63], [0.7, 9.35, 36.63], [1.64, 7.74, 36.63], [1.68, 0.05, 35.26], [6.44, 8.53, 35.14], [1.74, 7.61, 33.89], [5.46, 7.69, 33.76], [4.07, 9.41, 33.85], [6.35, 8.48, 32.28], [1.73, 0.01, 32.49], [4.15, 9.4, 30.59], [0.79, 9.41, 31.14], [1.55, 7.69, 31.09], [1.69, 0.03, 29.74], [4.1, 6.85, 48.95], [6.52, 5.94, 47.92], [3.18, 6.04, 47.73], [3.96, 4.3, 47.78], [4.02, 6.79, 46.3], [1.54, 5.06, 46.52], [4.15, 4.26, 44.99], [0.7, 4.25, 45.06], [6.41, 6.05, 45.06], [1.62, 5.1, 43.65], [4.01, 6.79, 43.62], [6.56, 5.97, 42.23], [3.09, 5.97, 42.23], [4.03, 4.36, 42.23], [4.01, 6.79, 40.85], [1.62, 5.1, 40.82], [4.17, 4.28, 39.43], [0.7, 4.28, 39.43], [6.42, 6.05, 39.43], [1.62, 5.1, 38.05], [4.01, 6.79, 38.01], [6.56, 5.97, 36.63], [3.09, 5.97, 36.63], [4.03, 4.36, 36.63], [4.01, 6.82, 35.26], [1.6, 5.15, 35.18], [4.14, 4.29, 33.8], [0.63, 4.25, 33.79], [6.34, 6.09, 33.79], [1.48, 5.12, 32.39], [4.0, 6.89, 32.47], [6.42, 5.98, 30.98], [2.99, 6.25, 31.1], [3.71, 4.48, 30.95], [3.94, 6.87, 29.76]], "largest_force_eV_per_A": 0.051}, "notes_on_the_results": {"known_limit": "An outer plane is only partly filled on BaTiO₃(11-20) (which keeps O of a plane of O₂) and Gd₂Ti₂O₇(110) (which keeps O₂ of a plane of O₄). Such a face's bare levels may be far from a real surface's, and so may the line-up where the crystals hardly bond. The comparison with measurements didn't count these among its partly filled polar planes. The crystals have begun to react or mix, which the values include, where atoms have lost at least half of their shortest bonds to their own crystal and are bonded to the other: 1 O of Gd₂Ti₂O₇ (from Ti to Ti). Where our DFT code holds a lanthanide's 4f shell in the core, it uses pslibrary's PAW files with an added f projector. That projector was set by agreement with VASP, so a repeat in VASP isn't wholly independent.", "warnings": ["In the slab of BaTiO₃, the elements' potentials have shifted from the bulk's by amounts that differ by 0.54 eV, and their mean places its edges.", "The joined cell has rearranged, moving an atom of O in Gd₂Ti₂O₇ by 1.4 Å, and another search could end elsewhere."]}, "run_times": ["structure search with the learned potential PET-MAD and D3 (237 atoms): 726 s on 16 vCPUs (AMD EPYC).", "r²SCAN+rVV10 potentials and edges of a bulk crystal in our DFT code (22 atoms): 9 s on 16 vCPUs (AMD EPYC).", "HSE06 band edges of a bulk crystal in our DFT code (22 atoms): 91 s on 60 vCPUs (AMD EPYC).", "r²SCAN+rVV10 potentials and edges of a bulk crystal in our DFT code (5 atoms): 8 s on 16 vCPUs (Intel Xeon).", "HSE06 band edges of a bulk crystal in our DFT code (5 atoms): 6 s on 16 vCPUs (AMD EPYC).", "r²SCAN+rVV10 relaxation of a slab in our DFT code, 3 runs (132 to 237 atoms): 854 to 4,129 s each on 16 vCPUs (AMD EPYC, Intel Xeon).", "r²SCAN+rVV10 single point of a slab in our DFT code, 2 runs (132 to 237 atoms): 258 to 1,108 s each on 16 vCPUs (AMD EPYC).", "r²SCAN+rVV10 relaxation of a slab in our DFT code (105 atoms): 72 s on 16 vCPUs (AMD EPYC).", "r²SCAN+rVV10 single point of a slab in our DFT code (105 atoms): 79 s on 16 vCPUs (AMD EPYC)."]}